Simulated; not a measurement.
{"formula": "Cs2Nb3O5F7", "space_group": "C2/c", "property": "Bader charges", "method": {"name": "r²SCAN, with Bader's analysis of the density", "program": "our DFT code", "known_error": "In our tests on over 100 crystals, our DFT code's and VASP's mean charges of an element differed by 0.01 e in the median, and by about 0.3 e at most, in perchlorates, where our DFT code's match a calculation with all the electrons."}, "notes": ["Sites are numbered by element in the order of the structure's list, and are given only where an element's atoms differ by 0.05 e or more.", "A Bader charge is not an oxidation state: in a salt it's usually smaller, and in an alloy it also counts how the atoms share the space.", "Our own script averages the atoms' charges, and gives any maximum of the density on a bond between two like atoms of a non-metal or metalloid to those atoms.", "The remaining notes are on the crystal's structure and ground state.", "In a wide-gap oxide of Ti, V, Nb, Ta, Mo or W, the gap in r²SCAN is typically 0 to 15% below the measured edge of absorption, by our tests."], "values": {"mean_charges_e": {"Cs": 0.95, "Nb": 2.98, "O": -1.14, "F": -0.73}, "charges_of_unlike_sites_e": {"O1": -1.18, "O2": -1.14, "O3": -1.12, "F1": -0.8, "F2": -0.73, "F3": -0.71, "F4": -0.73}, "mean_basin_volumes_Å3": {"Cs": 37.8, "Nb": 9.0, "O": 16.2, "F": 16.8}}, "structure": {"cell": {"a": 14.097, "b": 9.066, "c": 10.363, "beta": 113.48}, "sites": [["Cs", "8f", 0.2233, 0.0365, 0.3609], ["Nb", "4e", 0, 0.4531, 0.25], ["Nb", "8f", 0.0029, 0.2066, 0.9579], ["O", "4a", 0, 0, 0], ["O", "8f", 0.01, 0.4093, 0.8863], ["O", "8f", 0.0049, 0.2769, 0.3848], ["F", "4e", 0, 0.8573, 0.25], ["F", "8f", 0.1455, 0.2066, 0.6528], ["F", "8f", 0.1514, 0.196, 0.0212], ["F", "8f", 0.1485, 0.4236, 0.3179]], "relaxed_in": "r²SCAN", "starting_structure": "a guess, made by putting other elements into another crystal's structure, and relaxing or resizing it with learned potentials"}, "ground_state": {"method": "r²SCAN", "program": "our DFT code", "energy_above_hull_meV_per_atom": 0, "magnetic_order": "none"}, "run_times": {"this_property": ["Our DFT code, r²SCAN single point with Bader charges (34 atoms, 75 k-points): 38 s on 16 vCPUs (Intel Xeon)."]}}